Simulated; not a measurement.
{"property": "how strain changes a point defect's energies", "host": "zinc-blende CdTe", "formula": "CdTe", "defect": "As on a site of Te", "symbol": "As_Te", "method": "Plane-wave PAW DFT, in a supercell of 256 sites with one k-point away from Γ, Gaussian smearing of 0.01 eV and no symmetry, at 0 K and without vibrations, dispersion or spin–orbit coupling. Each charge starts from its own lowest site, structure and spin, which a search of many sites, rebonded shapes and random moves had found in r²SCAN and HSE06, without strain and with an older build. HSE06 relaxed the atoms to 0.005 eV/Å without strain, and to 0.01 at each strain of the series. DD-r²SCAN and r²SCAN each moved the atoms again, without strain. Each method has its own lattice and elastic constants, and its cutoff's middle is 390 eV in HSE06, 450 eV in DD-r²SCAN and 450 eV in r²SCAN. DD-r²SCAN is a dielectric-dependent global hybrid on r²SCAN, whose 13.3% of exact exchange is the inverse of r²SCAN's optical permittivity. Each relaxed cell was searched for lower electronic states. A strained one starts from the unstrained structure and magnetic order, so another form may come lower under strain. Dipoles come from the stress less the perfect supercell's, averaged over the defect's own symmetry. Charged formation energies have Kumagai and Oba's correction, with r²SCAN's static permittivity and its slope in the strain. Their dipoles take the band edge's own slope, in place of the program's estimated offset.", "known_error": "Against measurements, and as a share of their mean size, HSE06 missed the volumes of 12 dopants in Si, Ge, GaAs and diamond by 20% on average, the pressure shifts of 16 levels in Si, Ge, GaAs and InP by 19%, and the traceless dipoles of 6 defects in Si and diamond by 26%, with every clear sign right. Most of those levels' shifts are largely the band's own. No other host was checked, and so no oxide or nitride.", "definitions": "Strain and stress are positive in tension. The conventional cell's a lies along x and its b in the plane of x and y, and tensors are listed as xx, yy, zz, yz, xz and xy. The elastic dipole is minus the formation energy's slope in the strain, with the atoms' chemical potentials fixed. The relaxation volume is that energy's slope in the pressure, where 1 Å³ is 6.24 meV/GPa. It's the crystal's change of volume at a fixed number of sites. An atom's listed neighbours are only its nearest, and may leave out bonds that are over about a tenth longer. A charged defect's values depend on where its electrons go, and have the Fermi level tied to the valence band's top unless they name the conduction band. Where a strain splits either edge, dipoles and slopes take its mean, while the series takes the highest valence state and the lowest conduction one. Under biaxial strain the crystal is a film on the named plane with a free face, and under uniaxial stress a bar along the named direction with free sides, both by linear elasticity.", "notes": ["By the search it can also take the charge +1, at which it wasn't strained."], "host_crystal": {"space_group": "F-43m", "a_b_c_Å": {"HSE06": [6.564, 6.564, 6.564], "DD-r²SCAN": [6.542, 6.542, 6.542], "r²SCAN": [6.557, 6.557, 6.557]}, "volume_per_atom_Å3": {"HSE06": 35.35, "DD-r²SCAN": 34.99, "r²SCAN": 35.25}, "bulk_modulus_GPa": {"HSE06": 40, "DD-r²SCAN": 42, "r²SCAN": 40}, "elastic_constants_in_HSE06_GPa": {"C11": 52, "C12": 33, "C44": 20}, "band_gap_eV": {"HSE06": 1.5, "DD-r²SCAN": 1.83, "r²SCAN": 1.17}, "gap_under_pressure_meV_per_GPa": {"HSE06": 86.0, "DD-r²SCAN": 83.7, "r²SCAN": 79.7}, "dipole_to_add_per_unit_charge_for_the_conduction_band_in_HSE06_eV": [3.4, 3.4, 3.4, 0.0, 0.0, 0.0]}, "states": [{"charge": -1, "net_spin_μB": 0, "structure_in_HSE06": {"point_group_within_0.04_Å": "-43m", "in_words": "One As has 4 Cd at 2.59 Å, and lies on a site of Te, which in the perfect crystal has 4 neighbours at a mean 2.84 Å.", "nearest_atoms_Å": ["As 0.00 0.00 0.00", "Cd 1.49 -1.49 -1.49", "Cd -1.49 1.49 -1.49", "Cd -1.49 -1.49 1.49", "Cd 1.49 1.49 1.49"]}, "Bader_charges_and_volumes_in_HSE06": "As -0.74 e and 34.9 Å³; the perfect host's Cd +0.63 e and 24.9 Å³; the perfect host's Te -0.63 e and 45.7 Å³", "elastic_dipole_eV": {"HSE06": [-3.9, -3.9, -3.9, 0.0, 0.0, 0.0], "DD-r²SCAN": [-4.2, -4.2, -4.2, 0.0, 0.0, 0.0], "r²SCAN": [-4.1, -4.1, -4.1, 0.0, 0.0, 0.0]}, "relaxation_volume_Å3": {"HSE06": -15.7, "DD-r²SCAN": -16.0, "r²SCAN": -16.4}, "relaxation_volume_with_the_Fermi_level_at_the_conduction_band_Å3": {"HSE06": -29.5, "DD-r²SCAN": -29.4, "r²SCAN": -29.2}, "slopes_of_the_formation_energy": {"meV_per_%_of_biaxial_strain": {"(0 0 1)": {"HSE06": 27, "DD-r²SCAN": 28, "r²SCAN": 27}}, "meV_per_%_of_strain_under_uniaxial_stress": {"[1 1 0]": {"HSE06": 13, "DD-r²SCAN": 14, "r²SCAN": 14}}}}], "agreement_of_the_methods": "Each of the defect's volumes and slopes has 3 methods. Of the 4 that aren't close to zero, they agree on every sign, and their range is a median 2% of the largest size.", "series_in_HSE06": {"hydrostatic_pressure": {"volume_change_%": [-1.5, 0.0, 1.5], "pressure_GPa": [0.61, 0.0, -0.57], "band_gap_eV": [1.552, 1.501, 1.45], "charge_-1": {"change_in_formation_energy_meV": [-60, 0, 56], "mean_distance_from_As_to_its_4_nearest_Cd_Å": [2.576, 2.587, 2.598]}}, "biaxial_strain_on_(0 0 1)": {"strain_%": [-2.0, -1.0, 0.0, 1.0, 2.0], "stress_GPa": [-0.88, -0.43, 0.0, 0.41, 0.79], "volume_change_per_unit_strain": 0.7, "band_gap_eV": [1.487, 1.497, 1.501, 1.427, 1.356], "rise_of_the_valence_top_beyond_its_mean_slope_meV": [56, 27, 0, 48, 92], "what_spin–orbit_coupling_would_add_to_that_rise_meV": [2, 1, 0, -23, -43], "charge_-1": {"change_in_formation_energy_meV": [-111, -54, 0, -21, -38], "mean_distance_from_As_to_its_4_nearest_Cd_Å": [2.577, 2.582, 2.587, 2.592, 2.598]}}, "uniaxial_stress_along_[1 1 0]": {"strain_%": [-1.0, 0.0, 1.0], "stress_GPa": [-0.42, 0.0, 0.41], "volume_change_per_unit_strain": 0.35, "band_gap_eV": [1.472, 1.501, 1.464], "rise_of_the_valence_top_beyond_its_mean_slope_meV": [40, 0, 24], "what_spin–orbit_coupling_would_add_to_that_rise_meV": [-18, 0, -5], "charge_-1": {"change_in_formation_energy_meV": [-53, 0, -10], "mean_distance_from_As_to_its_4_nearest_Cd_Å": [2.585, 2.587, 2.59]}}}, "run_times": ["HSE06 relaxation and search for lower states of the perfect supercell, in the DFT code (256 atoms): 171 s on one H100.", "HSE06 relaxation and search for lower states, in the DFT code (256 atoms): 190 s on one H100.", "HSE06 relaxations and searches for lower states under strain of the perfect supercell, in the DFT code, 3 runs (256 atoms): 313 to 651 s each on one H100.", "HSE06 relaxations and searches for lower states under strain, in the DFT code (256 atoms): 1,475 s on one H100.", "DD-r²SCAN relaxation and search for lower states of the perfect supercell, in the DFT code (256 atoms): 246 s on one H100.", "DD-r²SCAN relaxation and search for lower states, in the DFT code (256 atoms): 315 s on one H100.", "r²SCAN relaxation and search for lower states of the perfect supercell, in the DFT code (256 atoms): 874 s on 32 vCPUs (Intel Xeon).", "r²SCAN relaxation and search for lower states, in the DFT code (256 atoms): 939 s on 32 vCPUs (AMD EPYC 9755)."]}